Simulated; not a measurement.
{"formula": "CrRu6Ga5", "space_group": "Immm", "property": "Bader charges", "method": {"name": "r²SCAN, with Bader's analysis of the density", "program": "our DFT code", "known_error": "In our tests on over 100 crystals, our DFT code's and VASP's mean charges of an element differed by 0.01 e in the median, and by about 0.3 e at most, in perchlorates, where our DFT code's match a calculation with all the electrons."}, "notes": ["Sites are numbered by element in the order of the structure's list, and are given only where an element's atoms differ by 0.05 e or more.", "A Bader charge is not an oxidation state: in a salt it's usually smaller, and in an alloy it also counts how the atoms share the space.", "Our own script averages the atoms' charges, and gives any maximum of the density on a bond between two like atoms of a non-metal or metalloid to those atoms.", "Electrons between the atoms, as in an electride, count as an atom's unless the density has a maximum there.", "The remaining notes are on the crystal's structure and ground state.", "r²SCAN can give a metal moments that are too large, or that the real one lacks, and can choose the wrong order."], "structure": {"cell": {"a": 4.246, "b": 5.993, "c": 12.712}, "sites": [["Cr", "2a", 0, 0, 0], ["Ru", "4h", 0, 0.2427, 0.5], ["Ru", "8l", 0, 0.2533, 0.1683], ["Ga", "2d", 0.5, 0, 0.5], ["Ga", "4i", 0, 0, 0.3315], ["Ga", "4j", 0.5, 0, 0.159]], "relaxed_in": "r²SCAN", "starting_structure": "a guess, made by putting other elements into another crystal's structure, and relaxing or resizing it with learned potentials"}, "values": {"mean_charges_e": {"Cr": 0.96, "Ru": -0.58, "Ga": 0.51}, "charges_of_unlike_sites_e": {"Ru1": -0.63, "Ru2": -0.56}, "mean_basin_volumes_Å3": {"Cr": 9.7, "Ru": 16.3, "Ga": 10.9}}, "ground_state": {"method": "r²SCAN", "program": "our DFT code", "energy_above_hull_meV_per_atom": 0, "magnetic_order": "ferromagnetic"}, "run_times": {"this_property": ["Our DFT code, r²SCAN single point with Bader charges (12 atoms, 576 k-points, spin-polarised): 46 s on 16 vCPUs (AMD EPYC)."]}}